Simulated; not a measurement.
{"title": "C dissolved in NbO-type WN, between its sites and at its vacancies", "series": ["C in conducting nitrides, at vacancies", "C in conducting nitrides, between the sites", "Light impurities in NbO-type WN, at N vacancies", "Light impurities in NbO-type WN, at W vacancies", "Light impurities in NbO-type WN, between the sites"], "method": "Plane-wave PAW DFT in VASP 6.6.1, in a neutral periodic cell of the ideal crystal, of fixed size, with no spin–orbit coupling. The supercells have no spin, though PBEsol tested the guest's main structures for a moment. The learned potentials PET-OMat-S 1.0 and PET-MAD-S 1.6 proposed structures and shaped the optimiser's steps, and give none of the values. r²SCAN relaxed them with quicker settings: a coarse 2×2×2 k-mesh, a smearing of 0.2 eV, a cutoff of 400 eV, and softer PAW datasets, some with fewer semicore shells. Those also gave the guest's force constants, by central differences with the host held still. Its final energies are single points at 500 eV, with the recommended or harder datasets, on a 5×5×5 mesh in the coarse mesh's density (Harris's energy), extrapolated from a smearing of 0.1 eV to none. For those each structure was given any symmetry that it had within 0.1 Å, and stretched to those datasets' lattice, which was relaxed at 800 eV. r²SCAN+rVV10, PBEsol and RPBE gave single points at those structures on the coarse mesh, stretched to each one's own lattice (for r²SCAN+rVV10 only to first order, by the pressure), and take r²SCAN's correction for the mesh and its force constants. Each relaxed its own gases and elements.", "search": "Each potential relaxed the guest from starts all over the crystal and within 2.8 Å of each vacancy, and shook the lowest forms. Forms with a neighbour of another element in the vacancy, and the guest at that neighbour's site, were also sought. r²SCAN screened the unlike low ones by single points, and relaxed the likeliest. A lower form can be missed, and the guest meets no other defect or guest. Twenty random cases were searched again, harder and from another seed but with the same potentials. They gave no lower interstitial, and one trap that was 0.04 eV lower. ", "definitions": "A solution energy is that of putting one guest atom in the crystal, in the lowest form found, and is positive where that costs energy. It's static unless it has the zero-point energies, of the guest and the gas alone. At a vacancy the guest may take the empty site or lie beside it, and the removed atom joins its own pure element (N₂ gas; body-centred cubic W), so those energies are lower in a crystal that is poor in that element, and the sites are not for one equilibrium. A binding energy is that gained when an interstitial guest meets a vacancy that is already there. A solubility is the guests per host atom in equilibrium with 1 bar of each named gas, for an ideal gas and guests that don't meet. Above about −2 it only says how far the guest's activity must fall for the solution to be dilute, and any compound that the guest forms with the host would cap it. Values at a temperature count the guest's own harmonic vibrations and its equivalent places, but not the host's vibrations, expansion, melting or changes of phase, which can be worth a decade or two. A relaxation volume is the defect's swelling of the crystal at a fixed shape: the rise in the cell's pressure times its volume, over the bulk modulus for an even scaling of the perfect crystal. A free crystal's can differ much where the crystal is anisotropic or its atoms shift under pressure, and a small one even in sign. The strain energy is roughly what the even swelling would release, and hasn't been taken off.", "known_errors": "We found no sound measurement for this sort of guest and host, so these values are unchecked. In tests, a still finer mesh moved solution and binding energies by up to 0.07 eV (6%) in eight cases, harder datasets at 600 eV by up to 0.04 eV (1%) in six, and a self-consistent density moved five solution energies by up to 0.03 eV (1%). Seventeen metals' vacancies were within 3% of a second program's. The fine mesh's own correction can be 0.6 eV (20 to 60%), so the other methods, which borrow it, aren't wholly independent. The cell's size wasn't tested. Relaxation volumes come from the coarse mesh, and were up to 12% off for five interstitials, and probably about 20% for copper's vacancy, though one doubtful test gave 50%.", "host": {"name": "NbO-type WN", "structure": "NbO type, which is rock salt with ordered vacancies on a quarter of both sites", "space_group": "Pm-3m (221)", "r²SCAN lattice constants, Å": [4.107, 4.107, 4.107], "r²SCAN bulk modulus, under a uniform stretch with no relaxation, GPa": 372, "supercell": "96 sites, about 12 Å or more from their images", "formation energy, eV per atom": {"r²SCAN": -0.45, "r²SCAN+rVV10": -0.51, "PBEsol": -0.54, "RPBE": -0.23}, "r²SCAN mean Bader charges, e": {"W": 1.46, "N": -1.46}}, "forms": {"as an interstitial": {"solution energy, eV": {"from diamond": {"static": {"r²SCAN": 0.17, "r²SCAN+rVV10": 0.15, "PBEsol": 0.19, "RPBE": 0.27}}, "from CH₄, leaving H₂": {"static": {"r²SCAN": 1.52, "r²SCAN+rVV10": 1.37, "PBEsol": 1.48, "RPBE": 1.72}, "with zero-point energies": {"r²SCAN": 0.97, "r²SCAN+rVV10": 0.83, "PBEsol": 0.95, "RPBE": 1.19}}}, "agreement": "r²SCAN, r²SCAN+rVV10, PBEsol and RPBE put the static solution energy from diamond from 0.15 to 0.27 eV, a spread of 71% of r²SCAN's value.", "log₁₀ of the solubility in this form": {"under CH₄ and H₂": {"100 °C": {"r²SCAN": -10.9, "r²SCAN+rVV10": -8.9, "PBEsol": -10.5, "RPBE": -13.9}, "400 °C": {"r²SCAN": -4.1, "r²SCAN+rVV10": -3.0, "PBEsol": -3.9, "RPBE": -5.8}, "800 °C": {"r²SCAN": -0.7, "r²SCAN+rVV10": -0.1, "PBEsol": -0.6, "RPBE": -1.8}}}, "r²SCAN's lowest form": {"form": "The guest lies 2.05 Å from the nearest site, which is one of W.", "guest's nearest atoms' distances, Å": {"W": [2.16, 2.16, 2.16, 2.16, 2.16, 2.16]}, "guest's Bader charge, e": -1.51, "guest's Bader volume, Å³": 9.3, "quanta of the guest's vibrations, meV": [81, 81, 81], "relaxation volume, Å³": 4.1, "strain energy of the fixed cell, eV": 0.02, "atoms around the guest (x y z from it, Å)": "W 0.00 -2.16 0.00; W -2.16 0.00 0.00; W 0.00 0.00 2.16; W 0.00 0.00 -2.16; W 2.16 0.00 0.00; W 0.00 2.16 0.00; N -2.06 -2.06 0.00; N 0.00 -2.06 2.06; N -2.06 0.00 2.06; N 2.06 0.00 -2.06; N 2.06 2.06 0.00; N 0.00 2.06 -2.06; N 0.00 -2.06 -2.06; N 2.06 -2.06 0.00; N 2.06 0.00 2.06; N -2.06 0.00 -2.06; N 0.00 2.06 2.06; N -2.06 2.06 0.00"}}, "at the N vacancy": {"lone vacancy's formation energy, eV": {"r²SCAN": 3.07, "r²SCAN+rVV10": 3.27, "PBEsol": 3.22, "RPBE": 2.43}, "solution energy, with the making of the vacancy, eV": {"from diamond": {"static": {"r²SCAN": 2.14, "r²SCAN+rVV10": 2.29, "PBEsol": 2.38, "RPBE": 1.59}}, "from CH₄, leaving H₂": {"static": {"r²SCAN": 3.49, "r²SCAN+rVV10": 3.51, "PBEsol": 3.67, "RPBE": 3.04}, "with zero-point energies": {"r²SCAN": 2.95, "r²SCAN+rVV10": 2.97, "PBEsol": 3.14, "RPBE": 2.52}}}, "binding energy, eV": {"static": {"r²SCAN": 1.09, "r²SCAN+rVV10": 1.13, "PBEsol": 1.04, "RPBE": 1.11}, "with zero-point energies": {"r²SCAN": 1.09, "r²SCAN+rVV10": 1.12, "PBEsol": 1.03, "RPBE": 1.11}}, "agreement": "r²SCAN, r²SCAN+rVV10, PBEsol and RPBE put the static binding energy from 1.04 to 1.13 eV, a spread of 8% of r²SCAN's value.", "log₁₀ of the vacancies per host atom that would trap half of the guests": {"100 °C": {"r²SCAN": -15.5, "r²SCAN+rVV10": -16.0, "PBEsol": -14.7, "RPBE": -15.7}, "400 °C": {"r²SCAN": -8.9, "r²SCAN+rVV10": -9.2, "PBEsol": -8.5, "RPBE": -9.1}, "800 °C": {"r²SCAN": -5.9, "r²SCAN+rVV10": -6.1, "PBEsol": -5.6, "RPBE": -6.0}}, "in r²SCAN": {"form": "The guest is on a site of N, 0.0 Å from its centre.", "guest's nearest atoms' distances, Å": {"W": [2.05, 2.05, 2.05, 2.05]}, "guest's Bader charge, e": -1.41, "guest's Bader volume, Å³": 11.0, "quanta of the guest's vibrations, meV": [51, 100, 100], "relaxation volume, Å³": 1.6, "strain energy of the fixed cell, eV": 0.0, "atoms around the guest (x y z from it, Å)": "W 2.05 0.00 0.00; W 0.00 2.05 0.00; W -2.05 0.00 0.00; W 0.00 -2.05 0.00; N 2.07 0.00 2.06; N -2.07 0.00 -2.06; N 0.00 2.07 2.06; N 0.00 -2.07 -2.06; N -2.07 0.00 2.06; N 0.00 -2.07 2.06; N 2.07 0.00 -2.06; N 0.00 2.07 -2.06"}}, "at the W vacancy": {"lone vacancy's formation energy, eV": {"r²SCAN": 4.09, "r²SCAN+rVV10": 4.27, "PBEsol": 4.54, "RPBE": 3.71}, "solution energy, with the making of the vacancy, eV": {"from diamond": {"static": {"r²SCAN": 3.19, "r²SCAN+rVV10": 3.36, "PBEsol": 3.74, "RPBE": 2.94}}, "from CH₄, leaving H₂": {"static": {"r²SCAN": 4.53, "r²SCAN+rVV10": 4.58, "PBEsol": 5.03, "RPBE": 4.39}, "with zero-point energies": {"r²SCAN": 3.99, "r²SCAN+rVV10": 4.04, "PBEsol": 4.5, "RPBE": 3.87}}}, "binding energy, eV": {"static": {"r²SCAN": 1.07, "r²SCAN+rVV10": 1.06, "PBEsol": 0.99, "RPBE": 1.04}, "with zero-point energies": {"r²SCAN": 1.06, "r²SCAN+rVV10": 1.06, "PBEsol": 0.99, "RPBE": 1.04}}, "agreement": "r²SCAN, r²SCAN+rVV10, PBEsol and RPBE put the static binding energy from 0.99 to 1.07 eV, a spread of 7% of r²SCAN's value.", "log₁₀ of the vacancies per host atom that would trap half of the guests": {"100 °C": {"r²SCAN": -15.4, "r²SCAN+rVV10": -15.4, "PBEsol": -14.4, "RPBE": -15.1}, "400 °C": {"r²SCAN": -9.0, "r²SCAN+rVV10": -9.0, "PBEsol": -8.4, "RPBE": -8.8}, "800 °C": {"r²SCAN": -6.0, "r²SCAN+rVV10": -6.0, "PBEsol": -5.7, "RPBE": -5.9}}, "in r²SCAN": {"form": "The guest lies 2.01 Å from the nearest site, which is one of W. Site with no atom of its own within 0.7 Å: W (2.0 Å from the guest).", "guest's nearest atoms' distances, Å": {"W": [2.1, 2.1, 2.1, 2.1, 2.13]}, "guest's Bader charge, e": -1.37, "guest's Bader volume, Å³": 10.1, "quanta of the guest's vibrations, meV": [69, 92, 92], "relaxation volume, Å³": 1.4, "strain energy of the fixed cell, eV": 0.0, "atoms around the guest (x y z from it, Å)": "W -2.10 -0.09 0.00; W 0.00 -0.09 2.10; W 0.00 -0.09 -2.10; W 2.10 -0.09 0.00; W 0.00 2.13 0.00; N -2.06 0.03 2.06; N 2.06 0.03 -2.06; N 2.06 0.03 2.06; N -2.06 0.03 -2.06; N -2.11 -2.03 0.00; N 0.00 -2.03 2.11; N 0.00 -2.03 -2.11; N 2.11 -2.03 0.00; N 2.06 2.09 0.00; N 0.00 2.09 -2.06; N 0.00 2.09 2.06; N -2.06 2.09 0.00"}}}, "run_times": ["a perfect crystal, relaxed in r²SCAN in VASP, 4 runs (1 to 6 atoms): 68 to 415 s each on 32 vCPUs (AMD EPYC).", "a perfect crystal, relaxed in PBEsol in VASP, 3 runs (1 to 6 atoms): 49 to 109 s each on 32 vCPUs (AMD EPYC).", "a perfect crystal, relaxed in RPBE in VASP, 3 runs (1 to 6 atoms): 35 to 188 s each on 32 vCPUs (AMD EPYC, Intel Xeon).", "a perfect crystal, relaxed in r²SCAN+rVV10 in VASP, 3 runs (1 to 6 atoms): 68 to 269 s each on 32 vCPUs (AMD EPYC).", "a reference gas, relaxed in r²SCAN in VASP, with its vibrations, 3 runs (2 to 5 atoms): 197 to 443 s each on 16 vCPUs (AMD EPYC).", "a reference gas, relaxed in PBEsol in VASP, with its vibrations, 3 runs (2 to 5 atoms): 131 to 223 s each on 16 vCPUs (AMD EPYC).", "a reference gas, relaxed in RPBE in VASP, with its vibrations, 3 runs (2 to 5 atoms): 90 to 269 s each on 16 vCPUs (AMD EPYC, Intel Xeon).", "a reference gas, relaxed in r²SCAN+rVV10 in VASP, with its vibrations, 3 runs (2 to 5 atoms): 550 to 2,214 s each on 16 vCPUs (AMD EPYC).", "single points in r²SCAN and r²SCAN+rVV10 in VASP, with Bader charges by critic2, and r²SCAN's levels on the fine mesh, 11 runs (95 to 97 atoms): 1,765 to 12,190 s each on 32 vCPUs (AMD EPYC, Intel Xeon).", "a PBEsol single point in VASP, on the coarse mesh, 11 runs (95 to 97 atoms): 461 to 736 s each on 16 vCPUs (AMD EPYC, Intel Xeon).", "a RPBE single point in VASP, on the coarse mesh, 11 runs (95 to 97 atoms): 733 to 1,124 s each on 16 vCPUs (AMD EPYC, Intel Xeon).", "a search for forms and paths with the learned potential PET-OMat-S 1.0, which only proposes structures (97 atoms): 1,654 s on 8 vCPUs (AMD EPYC).", "a search for forms and paths with the learned potential PET-MAD-S 1.6, which only proposes structures (97 atoms): 1,857 s on 8 vCPUs (Intel Xeon).", "the choice of the next runs, with any further paths from the learned potential PET-OMat-S 1.0, 12 runs: 2 to 142 s each on 4 vCPUs (AMD EPYC, Intel Xeon).", "a r²SCAN single point in VASP, to screen a proposed structure, 57 runs (95 to 97 atoms): 405 to 1,199 s each on 16 vCPUs (AMD EPYC, Intel Xeon).", "a r²SCAN relaxation in VASP, with the guest's force constants, 3 runs (96 to 97 atoms): 1,593 to 1,920 s each on 32 vCPUs (AMD EPYC).", "a r²SCAN search for a saddle in VASP, with the guest's force constants and a descent to its ends, 8 runs (97 atoms): 1,263 to 8,931 s each on 32 vCPUs (AMD EPYC, Intel Xeon).", "a r²SCAN search for a saddle in VASP, from an elastic band, with the guest's force constants and a descent to its ends, 2 runs (97 atoms): 6,064 to 22,208 s each on 32 vCPUs (AMD EPYC, Intel Xeon).", "PBEsol single points in VASP, with and without spin, 4 runs (96 to 97 atoms): 1,368 to 1,746 s each on 16 vCPUs (AMD EPYC, Intel Xeon).", "a search for single sites' forms with the learned potential PET-MAD-S 1.6, which only proposes structures, 2 runs (95 atoms): 425 to 642 s each on 4 vCPUs (AMD EPYC).", "a search for single sites' forms with the learned potential PET-OMat-S 1.0, which only proposes structures, 2 runs (95 atoms): 342 to 377 s each on 4 vCPUs (AMD EPYC).", "a r²SCAN relaxation in VASP, 2 runs (95 atoms): 1,080 to 1,667 s each on 32 vCPUs (AMD EPYC).", "a search for the guest's forms at a vacancy with the learned potential PET-OMat-S 1.0, which only proposes structures, 4 runs (96 atoms): 108 to 209 s each on 8 vCPUs (AMD EPYC, Intel Xeon).", "a search for the guest's forms at a vacancy with the learned potential PET-MAD-S 1.6, which only proposes structures, 2 runs (96 atoms): 231 to 235 s each on 8 vCPUs (AMD EPYC)."]}